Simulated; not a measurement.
{"formula": "Y7AgS5", "space_group": "Cmcm", "property": "orbital make-up of the electronic states", "method": {"name": "r²SCAN, with Löwdin's projections of the states", "program": "our DFT code", "known_error": "In our tests on 61 crystals, our DFT code and VASP agreed within 0.05 eV on a centre and 1 point on a share nine times in ten, but another choice of orbitals often changes a share by 10 to 60% of itself, and typically moves a centre by 0.1 eV, or by 0.3 for an early metal's d and 0.7 for a metal's p."}, "notes": ["Our DFT code projects the states on free atoms' orbitals, made orthogonal by Löwdin's method, and our own script averages over energy, so counts and shares are approximate.", "A shell's centre is the mean energy of the middle 80% of its filled states, over all its element's atoms, and its marks are the means around their 10% and 90% points. Its count includes its share of the bonds, so a formally empty shell has one too.", "Energies are from the Fermi level, and states are counted down to −12 eV, or −17 for Y 4d and S 3p. A shell may have gaps between its marks, so its centre is a mean and needn't be a level. Weight in a distant band can pull a mark far out, and the centre too.", "Densities of states are of both spins, and are converged to about 5%, except beside narrow peaks and in dips. Those at the Fermi level are averaged over about 0.1 eV, so beside a steep edge they take in its tail.", "The rest of the states lies in shells that aren't named, such as most elements' outer s, or in no orbital, as between the atoms. Most metals' empty p shells aren't projected on, so their neighbours' counts and shares take in part of that weight.", "The d shell of Y is wide enough to take in part of the neighbours' states, so its weight in the filled states and at the Fermi level can be too high."], "structure": {"cell": {"a": 3.912, "b": 12.889, "c": 23.602}, "sites": [["Ag", "4c", 0, 0.2033, 0.25], ["Y", "4c", 0, 0.5272, 0.25], ["Y", "8f", 0, 0.0903, 0.1094], ["Y", "8f", 0, 0.183, 0.6746], ["Y", "8f", 0, 0.3632, 0.0365], ["S", "4a", 0, 0, 0], ["S", "8f", 0, 0.2746, 0.5699], ["S", "8f", 0, 0.4532, 0.1402]], "relaxed_in": "r²SCAN", "starting_structure": "a guess, made by putting other elements into another crystal's structure, and relaxing or resizing it with learned potentials"}, "values": {"filled_shells": {"Ag 4d": {"electrons_per_atom": 9.7, "centre_eV": -5.15, "lower_mark_eV": -5.4, "upper_mark_eV": -4.9}, "Y 4d": {"electrons_per_atom": 2.1, "centre_eV": null, "lower_mark_eV": null, "upper_mark_eV": -0.3}, "S 3p": {"electrons_per_atom": 4.6, "centre_eV": -5.44, "lower_mark_eV": -6.5, "upper_mark_eV": -4.6}}, "states_at_the_fermi_level_per_eV_per_atom": 0.52, "mean_states_per_eV_per_atom_in_ranges_from_the_fermi_level": {"−1.5 to 0 eV": 0.48, "−0.3 to 0 eV": 0.47, "0 to 0.3 eV": 0.57, "0 to 1.5 eV": 0.57}, "shares_at_the_fermi_level_percent": {"Y 4d": 82, "S 3p": 5, "Ag 4d": 1, "the rest": 12}, "states_at_the_fermi_level_per_eV_per_atom_of_its_element": {"Ag 4d": 0.083, "Y 4d": 0.79, "S 3p": 0.074}}, "ground_state": {"method": "r²SCAN", "program": "our DFT code", "energy_above_hull_meV_per_atom": 2, "magnetic_order": "none"}, "notes_on_the_results": {"notes": ["Part of Y 4d lies far down, among the s bands, which pull its lower mark down to −9.6 eV, and can pull its centre too, which comes out at −3.10 eV, so neither is given as a value.", "Within 1.5 eV of the Fermi level the density of states, per eV and atom and averaged over about 0.1 eV, is highest (0.77) at the upper end of that range. Within 1.5 eV of the Fermi level it is lowest (0.25) at the lower end of that range."]}, "run_times": {"this_property": ["Our DFT code, r²SCAN single point with density of states (26 atoms, 300 k-points, 972-point k-mesh for the density of states): 3.1 min on 16 vCPUs (AMD EPYC)."]}}